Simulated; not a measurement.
{"reaction": "InF3 + AlH3 → InHF2 + AlH2F", "what": "Exchange of ligands in the gas: F on In changes places with H on the Al of AlH3.", "about": "One reaction of two uncharged molecules in the gas. The first is a precursor for atomic layer or chemical vapour deposition, a fragment of one or the product of its earlier exchanges, and the other a co-reactant, etchant, by-product or radical that it may meet. Such reactions run where doses overlap, and are only analogues of those on a surface. The reaction was listed by rule, so the same pair may react faster in another way, and its molecules may never have been made. Each is taken as a monomer, though some, such as BH3 and many of Al's, dimerise. Formulas show which atoms are joined, and no multiple bonds.", "method": {"program": "PySCF 2.15.1, in Gaussian basis sets with density fitting. Elements beyond Kr have scalar-relativistic core potentials, and lighter ones no relativity.", "search": "The learned potential OrbMol-v2 searched each molecule's shapes, conformers and spins. It sought the path from random guesses with the bonds half made, and by drawing the free molecules together, and followed each saddle down on both sides. Isomers of one complex are taken to interconvert freely.", "structures": "The lowest few forms of each molecule and the lowest path's saddles were relaxed in ωB97X-D3(BJ), in def2-TZVP with def2-SVP on C and H. So were that path's intermediates, and the reactants' complex and the deepest one where the potential binds them by over 34 kJ/mol, in one whole spin. That functional also gave the harmonic vibrations (by finite differences), the dipoles, the Mayer bond orders and the Hirshfeld charges, whose free atoms are spherical, spin-restricted Hartree–Fock ones.", "energies": "Single points on those structures in def2-TZVPD, with no counterpoise correction. ωB97M-V is the main method, and each molecule has the spin that is lowest in it. Open shells are unrestricted, and so is a singlet saddle, pair's complex or molecule with a partly filled d shell, where ωB97X-D3(BJ) finds that lower. Those states were tested for stability only in that functional, from which the others start. The d⁰ molecules of Cr, Ru and Os were tested too, unless a doubt says otherwise, but are taken as open shells only where all four functionals prefer that by 8 kJ/mol or more, since exact exchange favours it. Other singlet molecules are restricted and untested. r²SCAN has no exact exchange, and usually puts barriers too low. Spin–orbit coupling is left out, but for the levels of free O, OH and halogen atoms, which are from separate first-order PBE0 runs in our DFT code.", "CCSD(T)": "On restricted Hartree–Fock orbitals with a frozen core, in def2-TZVPP, plus MP2's change on going to def2-QZVPP. It isn't extrapolated to a complete basis. Transition metals' outer s and p shells, and the d shells of Ga to Br and In to I, are correlated in these valence bases with no counterpoise correction, which overbinds their saddles and complexes (by up to 26 kJ/mol, or 39%, in a few tests in MP2).", "thermal_terms": "Ideal gases at 1 bar, of rigid rotors with unscaled harmonic vibrations, each in one conformer. The entropy of modes under about 100 cm⁻¹ is damped by Grimme's formula. All the methods share these terms.", "rates": "Transition-state theory from the free reactants over each saddle, with Eckart's tunnelling. That is in series with their meeting, as hard spheres 5 Å across, and with the products' parting, by detailed balance with such a meeting (or for a single product, with its falling apart at kT/h). They're forward rates, in the limit of high pressure, with any complex in a steady state. An error of 10 kJ/mol changes one eightfold at 300 °C. The shared entropies' error can be tenfold too, and isn't in the spread."}, "known_errors": ["Against measurements on small molecules, ωB97M-V missed three of our five marks. Its reaction enthalpies are off by 7 kJ/mol on average (8%) in 27 cases with no transition metal, which passed, and by 20 (24%) in 14 with one, which missed. Its 16 rates of abstraction are off threefold on average, which passed. Its 12 other rates are off twentyfold, and their changes between like cases by 106%, which missed. The worst are its only two of transition metals: Ti(NMe2)4 with NH3 is ten million times too slow, for no known reason, and Fe(CO)4 with H2, which changes spin, 20,000 times too fast. Its 20 activation energies are off by 7 kJ/mol (42%), which missed. In that order CCSD(T), which lacks that Ti case, is off by 6%, 16%, elevenfold, eightfold and 21%. Four more cases have no calculated rate. Nearly all the rates are of silanes and germanes, and none is of Mo, W, Ru, Rh or Ir, nor of an exchange between centres, a silylation, an addition to an oxo or a transfer of O.", "In 47 random cases with a rate, most of them small, a separate search from other random starts gave one over ten times higher in 1 (2%), by 300,000 times, and over ten times lower in 2.", "DFT refines only the potential's lowest saddle for a stage, unless that fails. "], "molecules": {"InF3": {"spin": "singlet", "reacting_bonds": ["In–F 1.92 Å, order 0.91"], "charges_e": ["In +0.99"], "dipole_D": 0.01, "symmetry_number": 6}, "AlH3": {"spin": "singlet", "reacting_bonds": ["Al–H 1.59 Å, order 0.95"], "charges_e": ["Al +0.49"], "dipole_D": 0.0, "symmetry_number": 6}, "InHF2": {"spin": "singlet", "reacting_bonds": ["In–H 1.68 Å, order 0.96"], "charges_e": ["In +0.80"], "dipole_D": 3.53, "symmetry_number": 2}, "AlH2F": {"spin": "singlet", "reacting_bonds": ["Al–F 1.66 Å, order 1.08"], "charges_e": ["Al +0.61"], "dipole_D": 1.37, "symmetry_number": 2}}, "reaction_enthalpy_at_298_K_kJ_mol": {"ωB97M-V": -174.1, "PW6B95-D3(BJ)": -173.5, "PBE0-D3(BJ)": -171.4, "r²SCAN-D4": -173.3, "CCSD(T)": -172.6, "range": "2.7 kJ/mol, 2% of their mean size", "signs": "agree"}, "of_which_zero_point_kJ_mol": 3.1, "reaction_entropy_at_298_K_J_mol_K": 16.6, "ωB97M-V_reaction_free_energy_at_1_bar_kJ_mol": {"100 °C": -180.5, "200 °C": -182.4, "300 °C": -184.4, "400 °C": -186.4}, "paths": [{"whole_spin": "singlet", "tries": 64, "path": "The lowest found. A lower one may exist.", "stages": [{"no_barrier": "On the potential the free reactants can fall together into the products' complex with no barrier. ωB97X-D3(BJ) single points at 24 places on that approach, from +0 to -239 kJ/mol over those molecules in their lowest spins, show none over 4 kJ/mol, though one between two of them wouldn't show, and that functional and basis tend to bind more than ωB97M-V does."}], "lowest_complexes_found": [{"what": "the products' complex", "enthalpy_over_the_free_reactants_at_298_K_kJ_mol": {"ωB97M-V": -377.0, "PW6B95-D3(BJ)": -378.8, "PBE0-D3(BJ)": -375.5, "r²SCAN-D4": -385.5, "range": "10.0 kJ/mol, 3% of their mean size", "signs": "agree"}, "entropy_at_298_K_J_mol_K": -136.0, "parting": ["In–F 3.77 Å, order 0.00", "Al–H 4.09 Å, order 0.00"], "forming": ["In–H 1.68 Å, order 0.97", "Al–F 1.66 Å, order 1.09"], "other_bonds_between_the_two": ["In–Al 2.88 Å, order 0.18", "In–H 1.84 Å, order 0.51", "F–Al 1.75 Å, order 0.76"], "charge_on_the_first_reactants_atoms_e": -0.21}]}], "rates": {"no_saddle": "The methods enter only by the reaction's free energy, so their agreement says nothing of the rate's error.", "°C": [100, 200, 300, 400], "log10_rate_constant_cm3_per_molecule_and_s": {"hard spheres": [-9.4, -9.3, -9.3, -9.2]}, "ωB97M-V_log10_chance_per_collision": [0.0, 0.0, 0.0, 0.0], "ωB97M-V_limited_at_300_°C_by": "the reactants' meeting, so this is only a ceiling, and the need to line up can make the real rate far lower"}, "doubts": ["Some of these results are doubtful; see the notes after them."], "notes_on_the_results": {"doubts": ["At 100 °C and 1 bar a complex's free energy in ωB97M-V is 145 kJ/mol under both the free reactants' and the products'. So once collisions have cooled it the pair can be held there, and the products may come far more slowly than this rate, which counts only free reactants."]}, "run_times": ["search over shapes, conformers and spins, with the learned potential OrbMol-v2, 4 runs (4 atoms): 10 to 21 s each on 4 vCPUs (AMD EPYC, Intel Xeon).", "ωB97X-D3(BJ) relaxations and vibrations, and single points in four functionals, in PySCF, 4 runs (4 atoms): 15 to 78 s each on 4 vCPUs (AMD EPYC).", "search for a reaction's path, with the learned potential OrbMol-v2 (8 atoms): 141 s on 16 vCPUs (AMD EPYC).", "ωB97X-D3(BJ) single points along a path, in PySCF (8 atoms): 91 s on 8 vCPUs (AMD EPYC).", "ωB97X-D3(BJ) relaxation of a complex, its vibrations, and single points in four functionals, in PySCF (8 atoms): 196 s on 8 vCPUs (AMD EPYC).", "CCSD(T) in a triple-zeta basis, and MP2 in that and a quadruple-zeta one, in PySCF, 4 runs (4 atoms): 7 to 72 s each on 4 vCPUs (AMD EPYC)."]}